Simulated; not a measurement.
{"formula": "Au4Zn", "space_group": "I4/m", "property": "plasma frequency and Fermi velocity", "method": {"name": "r²SCAN", "program": "The DFT code and BoltzTraP2 26.3.1", "known_error": "In our tests on 28 metals, its plasma frequencies missed the measured ones by 13% in the median and were mostly too high, most of all in the magnets Fe and FeSn, at 1.7 and 2.6 times the measured."}, "notes": ["BoltzTraP2 interpolated the bands from 352 irreducible k-points. The sums over the Fermi surface are at 300 K, without spin–orbit coupling. The plasma frequency is Drude's, unscreened. All electrons are taken to have one mean free path λ, which isn't calculated. Correlations that make electrons heavier are left out."], "values": {"plasma_frequency_eV": 8.68, "rms_fermi_velocity_1e5_m_per_s": 13.3, "resistivity_times_mean_free_path_1e-16_ohm_m2": 8.79, "lowest_plasma_frequency_eV": 8.48, "highest_plasma_frequency_eV": 8.77, "resistivity_times_mean_free_path_along_best_axis_1e-16_ohm_m2": 8.57, "resistivity_times_mean_free_path_along_worst_axis_1e-16_ohm_m2": 9.25}, "structure": {"cell": {"a": 6.495, "c": 3.998}, "sites": [["Au", "8h", 0.2057, 0.4002, 0], ["Zn", "2a", 0, 0, 0]], "relaxed_in": "r²SCAN", "starting_structure": "a guess, made by putting other elements into a known structure and scaling its cell"}, "ground_state": {"method": "r²SCAN", "program": "dft", "energy_above_hull_meV_per_atom": 25, "magnetic_order": "none"}, "notes_on_the_results": {"notes": ["The plasma frequency is 8.77 eV in the ab plane and 8.48 along c, with a root mean square of 8.68. On their own k-mesh, these sums have 0.27 states per eV and atom at the Fermi level.", "The resistivity times λ is 8.57 × 10⁻¹⁶ Ω m² in the ab plane and 9.25 along c, with a harmonic mean of 8.79."]}, "run_times": {"this_property": ["r²SCAN single point with band energies, 3 runs (5 atoms, 500 k-points): from 23 s (bands at 125 k-points) to 81 s (bands at 320 k-points) on 4 vCPUs (Intel Xeon), summing to 2.5 min.", "BoltzTraP2, band interpolation and Boltzmann transport, 2 runs (5 atoms, 4 bands): 8 s (125 irreducible k-points) and 8 s (352 irreducible k-points) on 4 vCPUs (AMD EPYC).", "Together these used 11 vCPU-minutes."]}}